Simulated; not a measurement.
{"formula": "CoPt2Te6", "space_group": "P-31m", "property": "plasma frequency and Fermi velocity", "method": {"name": "r²SCAN+rVV10", "program": "The DFT code and BoltzTraP2 26.3.1", "known_error": "In our tests on 28 metals, its plasma frequencies missed the measured ones by 13% in the median and were mostly too high, most of all in the magnets Fe and FeSn, at 1.7 and 2.6 times the measured."}, "notes": ["BoltzTraP2 interpolated the bands from 146 irreducible k-points. The sums over the Fermi surface are at 300 K, without spin–orbit coupling. The plasma frequency is Drude's, unscreened. All electrons are taken to have one mean free path λ, which isn't calculated. Correlations that make electrons heavier are left out."], "structure": {"cell": {"a": 6.863, "c": 5.328}, "sites": [["Co", "1a", 0, 0, 0], ["Pt", "2c", "1/3", "2/3", 0], ["Te", "6k", 0.3194, 0, 0.2497]], "relaxed_in": "r²SCAN+rVV10", "starting_structure": "a guess, made by putting other elements into another crystal's structure, and relaxing or resizing it with learned potentials"}, "values": {"plasma_frequency_eV": 3.75, "rms_fermi_velocity_1e5_m_per_s": 8.46, "resistivity_times_mean_free_path_1e-16_ohm_m2": 31.5, "lowest_plasma_frequency_eV": 3.07, "highest_plasma_frequency_eV": 4.05, "resistivity_times_mean_free_path_along_best_axis_1e-16_ohm_m2": 27.3, "resistivity_times_mean_free_path_along_worst_axis_1e-16_ohm_m2": 45.4}, "ground_state": {"method": "r²SCAN+rVV10", "program": "dft", "energy_above_hull_meV_per_atom": 0, "magnetic_order": "none"}, "notes_on_the_results": {"notes": ["The plasma frequency is 4.05 eV in the ab plane and 3.07 along c, with a root mean square of 3.75. On their own k-mesh, these sums have 0.18 states per eV and atom at the Fermi level.", "The resistivity times λ is 27.3 × 10⁻¹⁶ Ω m² in the ab plane and 45.4 along c, with a harmonic mean of 31.5."]}, "run_times": {"this_property": ["r²SCAN+rVV10 single point with band energies, 3 runs (9 atoms, 288 k-points): from 12 s (bands at 56 k-points) to 37 s (bands at 320 k-points) on 16 vCPUs (AMD EPYC), summing to 61 s.", "BoltzTraP2, band interpolation and Boltzmann transport, 2 runs (9 atoms, 6 bands): 7 s (146 irreducible k-points) and 8 s (56 irreducible k-points) on 4 vCPUs (AMD EPYC).", "Together these used 17 vCPU-minutes."]}}